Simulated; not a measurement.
{"series": "Interstitials diffusing along the coherent interface of C54 TiSi2(001) with O-terminated α-quartz SiO2(0001)", "what_changes": "the moving element", "about": "These values are gathered from the members' own records, and the series may have further members that aren't given here. A pair of members is compared in the methods that have both. The methods disagree on it if two put it in opposite orders, each by more than any stated margin, and it's otherwise too close to tell if one is within that margin. Signs are counted likewise. A percentage is null where the mean size is within the margin. Agreement between methods doesn't show that they're right.", "quantities": [{"quantity": "migration barrier in the easiest direction, in eV"}, {"quantity": "segregation energy of the lowest state, in eV (negative where it's bound)", "methods_and_checks": [{"for": ["H as an interstitial", "C as an interstitial", "N as an interstitial", "O as an interstitial", "F as an interstitial", "the Si interstitial"], "about": "r²SCAN forms and saddles in the DFT code, from a learned potential's search, with the other methods as single points on those structures, scaled to their own lattices. They're at 0 K, with one defect in a small periodic cell. Each migration barrier counts from the lowest state in its own cell, so an interface that binds the mover can have a higher one than the crystal and still carry more. A migration barrier leaves out the cost of forming the defect. Antisites weren't sought beside a guest, while one of the host's own defects stands for any small group that was found with that atom less or more. Guests weren't tried inside the liner or cap. This sort missed its lab check, of activation energies along wires' interfaces. Differences between liners or caps were off by 0.39 eV, or 128% of their measured size. Real liners and caps are often amorphous, and ours are crystals."}, {"for": ["the Ti interstitial"], "about": "r²SCAN forms and saddles in the DFT code, from a learned potential's search, with the other methods as single points on those structures, scaled to their own lattices. They're at 0 K, with one defect in a small periodic cell. Each migration barrier counts from the lowest state in its own cell, so an interface that binds the mover can have a higher one than the crystal and still carry more. A migration barrier leaves out the cost of forming the defect. Antisites weren't sought beside a guest, while one of the host's own defects stands for any small group that was found with that atom less or more. Guests weren't tried inside the liner or cap. This sort missed its lab check, of activation energies along wires' interfaces. Differences between liners or caps were off by 0.39 eV, or 128% of their measured size. Real liners and caps are often amorphous, and ours are crystals. The perfect crystal's energy, from which a segregation energy counts, is corrected to a cell of 384 sites, by r²SCAN's change there, in every method. "}], "members": [{"member": "H as an interstitial", "r²SCAN": -0.58, "PBEsol": -0.39}, {"member": "C as an interstitial", "r²SCAN": -1.95, "PBEsol": -1.73}, {"member": "N as an interstitial", "r²SCAN": -2.42, "PBEsol": -2.12}, {"member": "O as an interstitial", "r²SCAN": -2.89, "PBEsol": -2.67}, {"member": "F as an interstitial", "note": "For F as an interstitial, in the perfect crystal: its lowest form also has Si of the clean cell over 0.7 Å from any site, as when the guest pushes an atom aside or takes its place.", "r²SCAN": -3.74, "PBEsol": -3.73}, {"member": "the Si interstitial", "note": "For the Si interstitial, at the interface: the host can rebuild around it into a structure that is 0.07 eV lower in r²SCAN, at the relaxations' settings. That was set aside, so its forms here are only metastable, and a route through rebuilt ones might have a lower top.", "r²SCAN": -1.57, "PBEsol": -1.63}, {"member": "the Ti interstitial", "note": "For the Ti interstitial, at the interface: the host can rebuild around it into a structure that is 0.07 eV lower in r²SCAN, at the relaxations' settings. That was set aside, so its forms here are only metastable, and a route through rebuilt ones might have a lower top. For the Ti interstitial, at the interface: its route along [110] passes a form with an atom on another element's site, and such routes weren't sought systematically. For the Ti interstitial, at the interface: the final single point at its highest point along [110] is magnetic, which lowers it by 0.05 eV in r²SCAN, and it wasn't relaxed in that state. For the Ti interstitial, at the interface: its highest hop along [110] moves 4 atoms at once, by 8.2 Å in all, in a cell only 8.2 Å wide, so its barrier may depend on that width. For the Ti interstitial, in the perfect crystal: its route in any direction passes a form with an atom on another element's site, and such routes weren't sought systematically.", "r²SCAN": -2.86, "PBEsol": -3.17}], "agreement": {"margin": 0.05, "all methods": {"on_each_member's_sign": {"agree": 7, "disagree": 0}, "on_each_pair's_order": {"agree": 20, "disagree": 1}}, "PBEsol against r²SCAN": {"on_each_member's_sign": {"agree": 7, "disagree": 0}, "on_each_pair's_order": {"agree": 20, "disagree": 0, "too_close_to_tell": 1}, "mean_difference": 0.0814, "mean_absolute_difference_as_percent_of_the_mean_size": 8.2, "mean_absolute_difference_in_changes_between_members_as_percent_of_their_mean_size": 20.0}}}, {"quantity": "migration barrier in the easiest direction less the perfect crystal's, in eV"}, {"quantity": "activation energy of that mover's dilute flux in the easiest direction less the perfect crystal's, in eV (with the segregation energy counted)"}]}